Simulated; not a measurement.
{"formula": "Mn2Rh5SiB2", "space_group": "P4/mbm", "property": "orbital make-up of the electronic states", "method": {"name": "r²SCAN, with Löwdin's projections of the states", "program": "our DFT code", "known_error": "In our tests on 61 crystals, our DFT code and VASP agreed within 0.05 eV on a centre and 1 point on a share nine times in ten, but another choice of orbitals often changes a share by 10 to 60% of itself, and typically moves a centre by 0.1 eV, or by 0.3 for an early metal's d and 0.7 for a metal's p."}, "notes": ["Our DFT code projects the states on free atoms' orbitals, made orthogonal by Löwdin's method, and our own script averages over energy, so counts and shares are approximate.", "A shell's centre is the mean energy of the middle 80% of its filled states, over all its element's atoms, and its marks are the means around their 10% and 90% points. Its count includes its share of the bonds, so a formally empty shell has one too.", "Energies are from the Fermi level, and states are counted down to −12 eV, or −17 for Si 3p and B 2p. A shell may have gaps between its marks, so its centre is a mean and needn't be a level. Weight in a distant band can pull a mark far out, and the centre too.", "Densities of states are of both spins, and are converged to about 5%, except beside narrow peaks and in dips. Those at the Fermi level are averaged over about 0.1 eV, so beside a steep edge they take in its tail.", "The rest of the states lies in shells that aren't named, such as most elements' outer s, or in no orbital, as between the atoms. Most metals' empty p shells aren't projected on, so their neighbours' counts and shares take in part of that weight.", "The remaining notes are on the crystal's structure and ground state.", "r²SCAN can give a metal moments that are too large, or that the real one lacks, and can choose the wrong order."], "structure": {"cell": {"a": 9.231, "c": 2.864}, "sites": [["Mn", "4g", 0.1756, 0.6756, 0], ["Rh", "2c", 0, 0.5, 0.5], ["Rh", "8j", 0.0711, 0.2088, 0.5], ["Si", "2a", 0, 0, 0], ["B", "4g", 0.3738, 0.8738, 0]], "relaxed_in": "r²SCAN", "starting_structure": "a guess, made by putting other elements into another crystal's structure, and relaxing or resizing it with learned potentials"}, "values": {"filled_shells": {"Mn 3d": {"electrons_per_atom": 5.4, "centre_eV": -3.22, "lower_mark_eV": -5.0, "upper_mark_eV": -1.3}, "Rh 4d": {"electrons_per_atom": 8.3, "centre_eV": -3.46, "lower_mark_eV": -6.3, "upper_mark_eV": -1.3}, "Si 3p": {"electrons_per_atom": 2.7, "centre_eV": -4.9, "lower_mark_eV": -7.8, "upper_mark_eV": -1.7}, "B 2p": {"electrons_per_atom": 2.4, "centre_eV": -5.07, "lower_mark_eV": -7.1, "upper_mark_eV": -1.8}}, "states_at_the_fermi_level_per_eV_per_atom": 0.19, "mean_states_per_eV_per_atom_in_ranges_from_the_fermi_level": {"−1.5 to 0 eV": 0.56, "−0.3 to 0 eV": 0.18, "0 to 0.3 eV": 0.23, "0 to 1.5 eV": 0.43}, "shares_at_the_fermi_level_percent": {"Rh 4d": 73, "Mn 3d": 8, "B 2p": 7, "Si 3p": 4, "the rest": 9}, "states_at_the_fermi_level_per_eV_per_atom_of_its_element": {"Mn 3d": 0.071, "Rh 4d": 0.27, "Si 3p": 0.069, "B 2p": 0.065}}, "ground_state": {"method": "r²SCAN", "program": "our DFT code", "energy_above_hull_meV_per_atom": 0, "magnetic_order": "antiferromagnetic"}, "notes_on_the_results": {"notes": ["Within 1.5 eV of the Fermi level the density of states, per eV and atom and averaged over about 0.1 eV, is highest (1.22) at the lower end of that range. Within 1.5 eV of the Fermi level it is lowest (0.17) at −0.05 eV."]}, "run_times": {"this_property": ["Our DFT code, r²SCAN single point with density of states (40 atoms, 96 k-points, 588-point k-mesh for the density of states, spin-polarised): 7.9 min on 16 vCPUs (Intel Xeon)."]}}